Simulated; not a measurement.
{"material": "Pnnm FeAs₂(010) on P6₃/m Si₃N₄(10-10)", "family": "junctions of semiconductors and insulators", "design": {"substrate": "Si3N4", "film": "FeAs2", "fit": 1}, "method": "One abrupt interface between two stoichiometric slabs in vacuum, at 0 K, with the film strained to the substrate. Indices are on the axes of each space group's standard setting. Each crystal was relaxed beforehand in r²SCAN+rVV10 in VASP. The learned potential PET-MAD ranked its faces and endings, and with D3 chose the arrangement, and but for magnetic metals and some other magnets set the film's thinning and inner displacements and each slab's far face, which DFT holds as they are. r²SCAN+rVV10 in our DFT code (PAW, 480 eV, dipole correction) relaxed up to 6 Å on each side of the interface, and the same atoms of each slab alone, for up to three pairs of endings. The values are those of the pair with the highest work of separation less the cost of its two cuts, which is the potential's less what the bare slabs gain in DFT. Band edges are those of the unstrained bulk crystals in HSE06, plus any spin–orbit shift from r²SCAN in VASP, lined up by the atoms' potentials in each slab's middle, and followed to the interface along any field there.", "check_against_measurements": {"summary": "The valence offsets were compared with published measurements on 103 pairs, whatever face was measured, and the conduction offsets on 40, many of them derived from measured gaps. They were 0.91 and 0.93 eV off (root mean square). Half of the valence offsets were within 0.38 eV, but 19 missed by over 1 eV, and the worst by 3.9 eV. Sorted afterwards, those with a face that is said to be made neutral by a partly filled plane, or with a warning of a field, did no better than predicting no change, and those with a gap of over 6 eV were about 1.2 eV off. The work and the dipole are unchecked. About a fifth of the library was added after this comparison: most of its magnets, ordered alloys and semimetals, every crystal of over 24 atoms, and those with Pr, Nd or a noble gas.", "properties": {"valence offset": {"bar": "missed, with a mean error in a change of 0.92 eV, against a bar of 0.35 and 1.76 for predicting no change", "least_change_taken_as_resolved": "0.95 eV"}, "conduction offset": {"bar": "missed, with a mean error in a change of 0.70 eV, against a bar of 0.35 and 1.42 for predicting no change", "least_change_taken_as_resolved": "0.95 eV"}}}, "warnings": ["FeAs₂ is taken to have no magnetic order, and so has no spin here, whether or not r²SCAN would give it a moment.", "Nothing tests how far the two crystals would react in time, or whether this interface could be grown. Other faces, endings or oxygen contents can give very different values."], "caution": "Some of these results are doubtful; see the notes after them.", "substrate": {"formula": "Si3N4", "space_group": "P6_3/m", "lattice_lengths_A": [7.597, 7.597, 2.903], "face": "(10-10)", "cells_in_the_ending": 1, "outer_planes_before_relaxing": "Si, N₃ at 0.6 Å, Si at 1.1 Å, Si at 1.5 Å", "on_the_relaxed_bare_face": "each element's outermost atom lies at a depth of 0.0 Å for N and 0.5 Å for Si", "hse06_gap_eV": 5.79, "r2scan_rvv10_gap_without_spin_orbit_coupling_eV": 4.97, "spin_orbit_coupling_included": false, "bare_ionisation_energy_eV": 8.12, "bare_electron_affinity_eV": 2.33}, "film": {"formula": "FeAs2", "space_group": "Pnnm", "lattice_lengths_A": [5.241, 5.952, 2.864], "face": "(010)", "cells_in_the_ending": 1, "outer_planes_before_relaxing": "As, Fe at 0.8 Å, As at 1.6 Å, As at 3.0 Å", "on_the_relaxed_bare_face": "each element's outermost atom lies at a depth of 0.0 Å for As and 1.0 Å for Fe", "note": "The lattice lengths are the unstrained crystal's, and the bare levels the strained film's.", "hse06_gap_eV": 1.32, "r2scan_rvv10_gap_without_spin_orbit_coupling_eV": 0.52, "spin_orbit_coupling_included": true, "bare_ionisation_energy_eV": 5.95, "bare_electron_affinity_eV": 4.62}, "fit": "3 cells of FeAs₂(010) on 2 of Si₃N₄(10-10), with [001] along [0001], in 44.1 Å² and 156 atoms; the film is strained by +1.4% and −3.4% in the plane and +0.8% along its normal", "values": {"valence_offset_eV": 0.7, "conduction_offset_eV": -3.76, "work_of_separation_J_per_m2": 1.2, "shortest_distance_across_A": 1.89, "interface_dipole_eV": -1.47, "alignment": "straddling (type I), with the lower conduction edge in FeAs₂ and the higher valence edge in FeAs₂"}, "standard_errors": {"valence_offset_eV": 0.06, "conduction_offset_eV": 0.06, "interface_dipole_eV": 0.06}, "definitions": {"valence_offset_eV": "The film's valence edge less the substrate's.", "conduction_offset_eV": "The film's conduction edge less the substrate's.", "work_of_separation_J_per_m2": "The energy to part the interface into two relaxed slabs, with the film still strained.", "shortest_distance_across_A": "The shortest distance between an atom of the substrate and one of the film.", "interface_dipole_eV": "How far joining raises the film's levels against the substrate's, from where a common vacuum level puts them.", "standard_errors": "Rough allowances for tied endings, a field in a slab, charge in r²SCAN's bands or a semimetal's gap on the k-mesh. They aren't statistical, and leave out the method's own error."}, "search": ["the learned potential PET-MAD, with D3's dispersion, relaxed 32 placings, and has a work of separation of 1.41 J/m² for this one", "Si₃N₄ ends, before relaxing and in one cell of its face, in Si, N₃ at 0.6 Å, Si at 1.1 Å, Si at 1.5 Å", "FeAs₂ ends, before relaxing and in one cell of its face, in As, Fe at 0.8 Å, As at 1.6 Å, As at 3.0 Å"], "other_endings": [], "bonding": "shortest distance across 1.89 Å (As–N, the film's atom first); contacts within 1.17 times their covalent radii and 0.7 Å of both atoms' shortest: As–N 2.3 per nm² at 1.89 Å, As–Si 2.3 per nm² at 2.39 Å, Fe–Si 2.3 per nm² at 2.40 Å", "structure": {"cell_A": [[2.903, 0.0, 0.0], [0.0, 15.194, 0.0], [0.0, 0.0, 56.0]], "symbols": "Si N N N Si Si N N Si Si N N N Si Si N N N Si Si N N Si Si N N N Si Si N N N Si Si N N Si Si N N N Si Si N N N Si Si N N Si Si N N N Si Si N N N Si Si N N Si Si N N N Si Si N N N Si Si N N Si Si N N N Si As Fe As As Fe As As Fe As As Fe As As Fe As As Fe As As Fe As As Fe As As Fe As As Fe As As Fe As As Fe As As Fe As As Fe As As Fe As As Fe As As Fe As As Fe As As Fe As As Fe As As Fe As As Fe As As Fe As As Fe As", "substrate_atoms": 84, "positions_from_the_learned_potential_A": [[0.72, 7.37, 7.02], [2.18, 3.79, 6.84], [2.18, 6.57, 6.95], [0.73, 1.39, 7.14], [2.18, 2.33, 7.54], [2.18, 5.01, 7.91], [0.73, 5.27, 8.87], [2.18, 2.35, 9.3], [0.73, 2.41, 10.24], [0.72, 5.4, 10.6], [2.18, 6.23, 11.04], [0.73, 1.01, 11.26], [0.73, 3.8, 11.27], [2.18, 0.22, 11.75], [0.73, 3.58, 12.99], [2.18, 7.6, 13.47], [2.18, 2.78, 13.49], [0.73, 5.17, 13.69], [2.18, 6.0, 14.14], [2.18, 1.38, 14.51], [0.73, 1.41, 15.46], [2.18, 6.19, 15.86], [0.73, 6.22, 16.81], [0.73, 1.59, 17.18], [2.18, 2.43, 17.63], [0.73, 4.82, 17.83], [0.73, 0.0, 17.85], [2.18, 4.01, 18.33], [0.73, 7.38, 19.57], [2.17, 3.8, 20.06], [2.18, 6.57, 20.1], [0.69, 1.38, 20.26], [2.13, 2.2, 20.72], [2.18, 5.17, 21.12], [0.73, 5.18, 22.1], [2.08, 2.34, 22.45], [0.63, 2.28, 23.41], [0.73, 5.22, 23.84], [2.19, 6.04, 24.37], [0.61, 0.89, 24.39], [0.59, 3.64, 24.49], [2.05, 0.1, 24.95], [0.72, 14.96, 7.02], [2.18, 11.39, 6.84], [2.18, 14.16, 6.95], [0.73, 8.99, 7.14], [2.18, 9.93, 7.54], [2.18, 12.61, 7.91], [0.73, 12.87, 8.87], [2.18, 9.95, 9.3], [0.73, 10.01, 10.24], [0.72, 13.0, 10.6], [2.18, 13.83, 11.04], [0.73, 8.61, 11.26], [0.73, 11.4, 11.27], [2.18, 7.81, 11.75], [0.73, 11.18, 12.99], [2.18, 15.19, 13.47], [2.18, 10.37, 13.49], [0.73, 12.77, 13.69], [2.18, 13.6, 14.14], [2.18, 8.97, 14.51], [0.73, 9.0, 15.46], [2.18, 13.79, 15.86], [0.73, 13.82, 16.81], [0.73, 9.19, 17.18], [2.18, 10.03, 17.63], [0.73, 12.42, 17.83], [0.73, 7.6, 17.85], [2.18, 11.61, 18.33], [0.73, 14.98, 19.57], [2.18, 11.41, 20.02], [2.17, 14.18, 20.07], [0.77, 8.98, 20.21], [2.22, 9.82, 20.65], [2.18, 12.77, 21.1], [0.73, 12.81, 22.03], [2.27, 10.07, 22.33], [0.83, 10.07, 23.27], [0.72, 12.82, 23.79], [2.17, 13.71, 24.21], [0.88, 8.4, 23.86], [0.79, 11.26, 24.45], [2.33, 7.75, 24.47], [1.62, 11.0, 49.16], [0.17, 12.58, 48.16], [1.62, 14.26, 47.44], [0.17, 11.74, 46.08], [1.62, 15.17, 45.27], [0.17, 13.56, 44.44], [1.62, 11.01, 43.13], [0.17, 12.65, 42.29], [1.62, 14.28, 41.46], [0.17, 11.75, 40.13], [1.62, 15.18, 39.29], [0.17, 13.54, 38.46], [1.62, 11.01, 37.13], [0.17, 12.65, 36.29], [1.62, 14.28, 35.46], [0.17, 11.75, 34.13], [1.62, 15.18, 33.29], [0.17, 13.54, 32.46], [1.61, 11.03, 31.18], [0.15, 12.65, 30.35], [1.64, 14.29, 29.5], [0.05, 11.63, 28.3], [1.71, 15.09, 27.28], [0.22, 13.43, 26.72], [1.62, 5.94, 49.16], [0.17, 7.52, 48.16], [1.62, 9.19, 47.44], [0.17, 6.68, 46.08], [1.62, 10.11, 45.27], [0.17, 8.49, 44.44], [1.62, 5.95, 43.13], [0.17, 7.59, 42.29], [1.62, 9.22, 41.46], [0.17, 6.69, 40.13], [1.62, 10.12, 39.29], [0.17, 8.48, 38.46], [1.62, 5.95, 37.13], [0.17, 7.59, 36.29], [1.62, 9.22, 35.46], [0.17, 6.69, 34.13], [1.62, 10.12, 33.29], [0.17, 8.48, 32.46], [1.62, 5.94, 31.14], [0.16, 7.58, 30.34], [1.57, 9.21, 29.55], [0.19, 6.65, 28.23], [1.47, 10.09, 27.46], [2.83, 8.47, 26.66], [1.62, 0.87, 49.16], [0.17, 2.45, 48.16], [1.62, 4.13, 47.44], [0.17, 1.61, 46.08], [1.62, 5.05, 45.27], [0.17, 3.43, 44.44], [1.62, 0.88, 43.13], [0.17, 2.52, 42.29], [1.62, 4.16, 41.46], [0.17, 1.62, 40.13], [1.62, 5.05, 39.29], [0.17, 3.42, 38.46], [1.62, 0.88, 37.13], [0.17, 2.52, 36.29], [1.62, 4.16, 35.46], [0.17, 1.62, 34.13], [1.62, 5.05, 33.29], [0.17, 3.42, 32.46], [1.64, 0.9, 31.12], [0.2, 2.52, 30.22], [1.65, 4.16, 29.44], [0.24, 1.56, 28.01], [1.7, 5.1, 27.37], [0.33, 3.57, 26.36]], "relaxed_positions_A": [[0.72, 7.37, 7.02], [2.18, 3.79, 6.84], [2.18, 6.57, 6.95], [0.73, 1.39, 7.14], [2.18, 2.33, 7.54], [2.18, 5.01, 7.91], [0.73, 5.27, 8.87], [2.18, 2.35, 9.3], [0.73, 2.41, 10.24], [0.72, 5.4, 10.6], [2.18, 6.23, 11.04], [0.73, 1.01, 11.26], [0.73, 3.8, 11.27], [2.18, 0.22, 11.75], [0.73, 3.58, 12.99], [2.18, 7.6, 13.47], [2.18, 2.78, 13.49], [0.73, 5.17, 13.69], [2.18, 6.0, 14.14], [2.18, 1.38, 14.51], [0.73, 1.41, 15.46], [2.18, 6.19, 15.86], [0.73, 6.22, 16.81], [0.73, 1.59, 17.18], [2.18, 2.43, 17.63], [0.73, 4.82, 17.83], [0.73, 0.0, 17.85], [2.18, 4.01, 18.33], [0.73, 7.38, 19.57], [2.17, 3.8, 20.07], [2.18, 6.57, 20.1], [0.69, 1.38, 20.28], [2.13, 2.2, 20.75], [2.19, 5.17, 21.13], [0.74, 5.19, 22.11], [2.09, 2.34, 22.49], [0.63, 2.3, 23.46], [0.75, 5.26, 23.85], [2.21, 6.09, 24.38], [0.59, 0.96, 24.53], [0.63, 3.68, 24.52], [2.04, 0.12, 25.04], [0.72, 14.96, 7.02], [2.18, 11.39, 6.84], [2.18, 14.16, 6.95], [0.73, 8.99, 7.14], [2.18, 9.93, 7.54], [2.18, 12.61, 7.91], [0.73, 12.87, 8.87], [2.18, 9.95, 9.3], [0.73, 10.01, 10.24], [0.72, 13.0, 10.6], [2.18, 13.83, 11.04], [0.73, 8.61, 11.26], [0.73, 11.4, 11.27], [2.18, 7.81, 11.75], [0.73, 11.18, 12.99], [2.18, 15.19, 13.47], [2.18, 10.37, 13.49], [0.73, 12.77, 13.69], [2.18, 13.6, 14.14], [2.18, 8.97, 14.51], [0.73, 9.0, 15.46], [2.18, 13.79, 15.86], [0.73, 13.82, 16.81], [0.73, 9.19, 17.18], [2.18, 10.03, 17.63], [0.73, 12.42, 17.83], [0.73, 7.6, 17.85], [2.18, 11.61, 18.33], [0.73, 14.98, 19.57], [2.17, 11.41, 20.01], [2.17, 14.18, 20.05], [0.76, 8.97, 20.21], [2.22, 9.82, 20.65], [2.16, 12.78, 21.08], [0.7, 12.81, 22.0], [2.27, 10.06, 22.33], [0.83, 10.12, 23.26], [0.67, 12.92, 23.76], [2.11, 13.82, 24.12], [0.9, 8.47, 23.94], [0.76, 11.34, 24.41], [2.35, 7.8, 24.52], [1.68, 10.95, 49.3], [0.23, 12.53, 48.3], [1.68, 14.2, 47.58], [0.23, 11.69, 46.22], [1.68, 15.12, 45.41], [0.23, 13.5, 44.58], [1.68, 10.96, 43.27], [0.23, 12.6, 42.43], [1.68, 14.23, 41.6], [0.23, 11.7, 40.27], [1.68, 15.13, 39.43], [0.23, 13.49, 38.6], [1.68, 10.96, 37.27], [0.23, 12.6, 36.43], [1.68, 14.23, 35.6], [0.23, 11.7, 34.27], [1.68, 15.13, 33.43], [0.23, 13.49, 32.6], [1.67, 10.99, 31.32], [0.21, 12.59, 30.49], [1.7, 14.22, 29.61], [0.12, 11.65, 28.4], [1.81, 15.01, 27.41], [0.35, 13.35, 26.66], [1.68, 5.88, 49.3], [0.23, 7.46, 48.3], [1.68, 9.14, 47.58], [0.23, 6.62, 46.22], [1.68, 10.06, 45.41], [0.23, 8.44, 44.58], [1.68, 5.89, 43.27], [0.23, 7.53, 42.43], [1.68, 9.17, 41.6], [0.23, 6.63, 40.27], [1.68, 10.06, 39.43], [0.23, 8.43, 38.6], [1.68, 5.89, 37.27], [0.23, 7.53, 36.43], [1.68, 9.17, 35.6], [0.23, 6.63, 34.27], [1.68, 10.06, 33.43], [0.23, 8.43, 32.6], [1.68, 5.89, 31.26], [0.22, 7.52, 30.46], [1.64, 9.17, 29.7], [0.25, 6.6, 28.33], [1.52, 10.02, 27.61], [2.87, 8.45, 26.76], [1.68, 0.82, 49.3], [0.23, 2.4, 48.3], [1.68, 4.07, 47.58], [0.23, 1.56, 46.22], [1.68, 4.99, 45.41], [0.23, 3.37, 44.58], [1.68, 0.83, 43.27], [0.23, 2.47, 42.43], [1.68, 4.1, 41.6], [0.23, 1.57, 40.27], [1.68, 5.0, 39.43], [0.23, 3.36, 38.6], [1.68, 0.83, 37.27], [0.23, 2.47, 36.43], [1.68, 4.1, 35.6], [0.23, 1.57, 34.27], [1.68, 5.0, 33.43], [0.23, 3.36, 32.6], [1.7, 0.84, 31.23], [0.26, 2.47, 30.31], [1.71, 4.09, 29.54], [0.34, 1.43, 28.09], [1.75, 5.05, 27.43], [0.4, 3.52, 26.39]], "largest_force_eV_per_A": 0.016}, "notes_on_the_results": {"warnings": ["The slab of Si₃N₄ carries a field, by which its levels are put 0.40 eV higher at the interface than in its middle. The values are less sure for that.", "Alone, the slab of Si₃N₄ has states deep in its gap, as a face that isn't fully reconstructed does. Its bare levels, the dipole and the work may therefore be far from a real surface's, and so may the line-up where the crystals hardly bond.", "The joined cell has next to no gap in r²SCAN, so the offsets depend on how the states there are filled."]}, "run_times": ["structure search with the learned potential PET-MAD and D3 (156 atoms): 348 s on 16 vCPUs (Intel Xeon).", "r²SCAN+rVV10 potentials and edges of a bulk crystal in our DFT code, 2 runs (6 to 14 atoms): 7 to 11 s each on 16 vCPUs (AMD EPYC).", "HSE06 band edges of a bulk crystal in our DFT code, 2 runs (6 to 14 atoms): 8 to 12 s each on 16 vCPUs (AMD EPYC).", "r²SCAN+rVV10 relaxation of a slab in our DFT code, 3 runs (72 to 156 atoms): 173 to 2,152 s each on 16 vCPUs (AMD EPYC, Intel Xeon).", "r²SCAN+rVV10 single point of a slab in our DFT code, 3 runs (72 to 156 atoms): 24 to 286 s each on 16 vCPUs (AMD EPYC)."]}